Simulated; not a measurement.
{"formula": "BaVOF5", "space_group": "Pbcm", "property": "Bader charges", "method": {"name": "r²SCAN, with Bader's analysis of the density", "program": "our DFT code", "known_error": "In our tests on over 100 crystals, our DFT code's and VASP's mean charges of an element differed by 0.01 e in the median, and by about 0.3 e at most, in perchlorates, where our DFT code's match a calculation with all the electrons."}, "notes": ["Sites are numbered by element in the order of the structure's list, and are given only where an element's atoms differ by 0.05 e or more.", "A Bader charge is not an oxidation state: in a salt it's usually smaller, and in an alloy it also counts how the atoms share the space.", "Our own script averages the atoms' charges, and gives any maximum of the density on a bond between two like atoms of a non-metal or metalloid to those atoms.", "The remaining notes are on the crystal's structure and ground state.", "In our tests on thirteen oxides of pentavalent V, the gap in r²SCAN was from 13% narrower than the measured one to 30% wider, and more often wider."], "values": {"mean_charges_e": {"Ba": 1.78, "V": 2.47, "O": -0.69, "F": -0.71}, "charges_of_unlike_sites_e": {"F1": -0.8, "F2": -0.69, "F3": -0.69}, "mean_basin_volumes_Å3": {"Ba": 24.1, "V": 6.1, "O": 17.3, "F": 14.4}}, "structure": {"cell": {"a": 4.912, "b": 9.935, "c": 9.81}, "sites": [["Ba", "4c", -0.0149, 0.25, 0], ["V", "4d", 0.4073, 0.5506, 0.25], ["O", "4d", 0.3494, 0.9476, 0.25], ["F", "4d", 0.0769, 0.6843, 0.25], ["F", "8e", 0.1979, 0.0268, 0.6157], ["F", "8e", 0.4728, 0.1683, 0.1179]], "relaxed_in": "r²SCAN", "starting_structure": "a guess, made by putting other elements into another crystal's structure, and relaxing or resizing it with learned potentials"}, "ground_state": {"method": "r²SCAN", "program": "our DFT code", "energy_above_hull_meV_per_atom": 0, "magnetic_order": "none"}, "run_times": {"this_property": ["Our DFT code, r²SCAN single point with Bader charges (32 atoms, 90 k-points): 17 s on 16 vCPUs (AMD EPYC)."]}}